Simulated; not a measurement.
{"material": "Pnma IrGe(001) on P6₃mc ZnO(11-20)", "family": "metals on semiconductors and insulators", "design": {"substrate": "ZnO", "film": "IrGe", "fit": 1}, "method": "One abrupt interface between two stoichiometric slabs in vacuum, at 0 K, with the film strained to the substrate. Indices are on the axes of each space group's standard setting. Each crystal was relaxed beforehand in r²SCAN+rVV10 in VASP. The learned potential PET-MAD ranked its faces and endings, and with D3 chose the arrangement, and but for magnetic metals and some other magnets set the film's thinning and inner displacements and each slab's far face, which DFT holds as they are. r²SCAN+rVV10 in our DFT code (PAW, 480 eV, dipole correction) relaxed up to 6 Å on each side of the interface, and the same atoms of each slab alone, for up to three pairs of endings. The values are those of the pair with the highest work of separation less the cost of its two cuts, which is the potential's less what the bare slabs gain in DFT. Band edges are those of the unstrained bulk crystals in HSE06, plus any spin–orbit shift from r²SCAN in VASP, lined up by the atoms' potentials in each slab's middle, and followed to the interface along any field there.", "check_against_measurements": {"summary": "The barriers were compared with published measurements on 249 pairs, whatever face was measured and with a pair's two barriers related by its measured gap, and were 0.45 eV off for electrons and 0.53 for holes (root mean square), with the largest misses on wide gaps. Their differences between two substrates under one metal beat predicting none, though for electrons only narrowly without the gaps of over 5 eV, but those between two metals on one substrate didn't: they were 0.44 eV off against 0.38, though 70% of those measured at 0.2 eV or more had the right sign. The works were compared with those of 62 pairs, mostly from liquid drops on ceramics or glass and then raised by 28% (the median by which the solid metals' calculated surface energies exceed their liquids' measured surface tensions), and were 0.76 J/m² too high on average, most of all on nitrides, SiC and diamond, and their differences were worse than predicting none (1.04 against 0.54 J/m²). The dipole is unchecked. Where two metals' barriers were calculated to differ by 0.65 eV or more, the measured difference was typically a third of that, so a ranking of metals is the calculation's, and may not hold in real contacts. The 25 electron barriers that were calculated at 0.6 eV or less, with 1.5 eV or more for holes, were 0.5 eV too low on average. About a fifth of the library was added after this comparison: most of its magnets, ordered alloys and semimetals, every crystal of over 24 atoms, and those with Pr, Nd or a noble gas. Eleven electron barriers with those metals, seven of them Cr's, were then 0.77 eV off, or 0.43 without Cr on BN, which was 2.2 eV too low. Three more were stopped unfinished.", "properties": {"electron barrier": {"bar": "missed, with an error in a change of substrate of 0.63 eV, against a bar of 0.40 and 1.31 for predicting no change", "least_change_taken_as_resolved": "0.65 eV"}, "hole barrier": {"bar": "missed, with an error in a change of substrate of 0.80 eV, against a bar of 0.40 and 1.71 for predicting no change", "least_change_taken_as_resolved": "0.8 eV"}}, "failed": {"a barrier's change between two metals on one substrate": "an error of 0.44 eV, against a bar of 0.40 and 0.38 for predicting no change", "work of separation": "an error in a change of 1.04 J/m², against a bar of 0.45 and 0.54 for predicting no change"}}, "known_limit": "Against measurements of liquid metals on crystals with a gap, this method's works of separation did worse than predicting no change. They are those of ideal, clean faces, and can be many times the measured ones, above all on diamond, SiC and nitrides.", "warnings": ["Nothing tests how far the two crystals would react in time, or whether this interface could be grown. Other faces, endings or oxygen contents can give very different values."], "caution": "Some of these results are doubtful; see the notes after them.", "substrate": {"formula": "ZnO", "space_group": "P6_3mc", "lattice_lengths_A": [3.232, 3.232, 5.202], "face": "(11-20)", "cells_in_the_ending": 1, "outer_planes_before_relaxing": "Zn₂O₂, Zn₂O₂ at 1.6 Å", "on_the_relaxed_bare_face": "each element's outermost atom lies at a depth of 0.0 Å for O and 0.2 Å for Zn", "hse06_gap_eV": 2.52, "r2scan_rvv10_gap_without_spin_orbit_coupling_eV": 1.19, "spin_orbit_coupling_included": true, "bare_ionisation_energy_eV": 7.14, "bare_electron_affinity_eV": 4.62}, "film": {"formula": "IrGe", "space_group": "Pnma", "lattice_lengths_A": [5.56, 3.551, 6.255], "face": "(001)", "cells_in_the_ending": 1, "outer_planes_before_relaxing": "Ge, Ir at 0.8 Å, Ir at 1.3 Å, Ge at 2.2 Å", "on_the_relaxed_bare_face": "each element's outermost atom lies at a depth of 0.0 Å for Ge and 0.9 Å for Ir", "note": "The lattice lengths are the unstrained crystal's, and the bare levels the strained film's.", "bare_work_function_eV": 4.75}, "fit": "3 cells of IrGe(001) on 2 of ZnO(11-20), with [100] along [1-100], in 58.2 Å² and 160 atoms; the film is strained by +0.7% and −2.3% in the plane and +1.0% along its normal", "values": {"electron_barrier_eV": 0.25, "hole_barrier_eV": 2.27, "work_of_separation_J_per_m2": 1.6, "shortest_distance_across_A": 1.85, "interface_dipole_eV": -0.13}, "standard_errors": {"electron_barrier_eV": 0.2, "hole_barrier_eV": 0.2, "interface_dipole_eV": 0.2}, "definitions": {"electron_barrier_eV": "The substrate's conduction edge less the Fermi level.", "hole_barrier_eV": "The Fermi level less the substrate's valence edge.", "work_of_separation_J_per_m2": "The energy to part the interface into two relaxed slabs, with the film still strained.", "shortest_distance_across_A": "The shortest distance between an atom of the substrate and one of the film.", "interface_dipole_eV": "How far joining raises the film's levels against the substrate's, from where a common vacuum level puts them.", "standard_errors": "Rough allowances for tied endings, a field in a slab, charge in r²SCAN's bands or a semimetal's gap on the k-mesh. They aren't statistical, and leave out the method's own error."}, "search": ["the learned potential PET-MAD, with D3's dispersion, relaxed 32 placings, and has a work of separation of 1.61 J/m² for this one", "ZnO ends, before relaxing and in one cell of its face, in Zn₂O₂, Zn₂O₂ at 1.6 Å", "IrGe ends, before relaxing and in one cell of its face, in Ge, Ir at 0.8 Å, Ir at 1.3 Å, Ge at 2.2 Å"], "other_endings": [], "bonding": "shortest distance across 1.85 Å (Ge–O, the film's atom first); contacts within 1.17 times their covalent radii and 0.7 Å of both atoms' shortest: Ge–O 3.4 per nm² at 1.85–1.90 Å, Ir–O 1.7 per nm² at 2.27 Å, Ge–Zn 1.7 per nm² at 2.55 Å, Ir–Zn 8.6 per nm² at 2.56–2.97 Å", "structure": {"cell_A": [[0.0, 5.598, 0.0], [-10.404, 0.0, 0.0], [0.0, 0.0, 48.0]], "symbols": "Zn Zn O O Zn Zn O O Zn Zn O O Zn Zn O O Zn Zn O O Zn Zn O O Zn Zn O O Zn Zn O O Zn Zn O O Zn Zn O O Zn Zn O O Zn Zn O O Zn Zn O O Zn Zn O O Zn Zn O O Zn Zn O O Zn Zn O O Zn Zn O O Zn Zn O O Zn Zn O O Zn Zn O O Zn Zn O O Zn Zn O O Zn Zn O O Zn Zn O O Zn Zn O O Zn Zn O O Zn Zn O O Ge Ir Ir Ge Ge Ir Ir Ge Ge Ir Ir Ge Ge Ir Ir Ge Ge Ir Ir Ge Ge Ir Ir Ge Ge Ir Ir Ge Ge Ir Ir Ge Ge Ir Ir Ge Ge Ir Ir Ge Ge Ir Ir Ge Ge Ir Ir Ge", "substrate_atoms": 112, "positions_from_the_learned_potential_A": [[-5.34, 0.71, 7.29], [-2.74, 4.9, 7.29], [-1.96, 0.98, 7.04], [-4.56, 4.63, 7.05], [-5.2, 3.69, 8.61], [-2.6, 1.91, 8.61], [-1.97, 3.76, 8.66], [-4.57, 1.84, 8.66], [-5.21, 0.92, 10.29], [-2.61, 4.68, 10.3], [-1.98, 0.95, 10.26], [-4.58, 4.65, 10.26], [-5.2, 3.73, 11.88], [-2.6, 1.87, 11.88], [-1.97, 3.73, 11.88], [-4.57, 1.87, 11.88], [-5.2, 0.93, 13.5], [-2.6, 4.66, 13.5], [-1.97, 0.93, 13.5], [-4.57, 4.66, 13.5], [-5.2, 3.73, 15.12], [-2.6, 1.87, 15.12], [-1.97, 3.73, 15.12], [-4.57, 1.87, 15.12], [-5.2, 0.93, 16.73], [-2.6, 4.66, 16.73], [-1.97, 0.93, 16.73], [-4.57, 4.66, 16.73], [-5.2, 3.73, 18.35], [-2.6, 1.87, 18.35], [-1.97, 3.73, 18.35], [-4.57, 1.87, 18.35], [-5.2, 0.93, 19.96], [-2.6, 4.66, 19.96], [-1.97, 0.93, 19.96], [-4.57, 4.66, 19.96], [-5.2, 3.73, 21.58], [-2.6, 1.87, 21.58], [-1.97, 3.73, 21.58], [-4.57, 1.87, 21.58], [-5.19, 0.93, 23.19], [-2.6, 4.67, 23.16], [-1.99, 0.94, 23.2], [-4.58, 4.66, 23.2], [-5.24, 3.7, 24.77], [-2.61, 1.89, 24.8], [-1.94, 3.73, 24.76], [-4.59, 1.84, 24.83], [-5.22, 0.84, 26.42], [-2.59, 4.75, 26.26], [-1.94, 0.97, 26.41], [-4.54, 4.61, 26.37], [-4.83, 3.5, 27.92], [-2.47, 1.69, 28.16], [-2.2, 3.76, 27.94], [-4.44, 1.64, 28.02], [-0.14, 0.71, 7.29], [-7.94, 4.9, 7.29], [-7.16, 0.98, 7.04], [-9.76, 4.63, 7.05], [-0.0, 3.69, 8.61], [-7.8, 1.91, 8.61], [-7.17, 3.76, 8.66], [-9.77, 1.84, 8.66], [-0.01, 0.92, 10.29], [-7.81, 4.68, 10.3], [-7.19, 0.95, 10.26], [-9.79, 4.65, 10.26], [-10.4, 3.73, 11.88], [-7.8, 1.87, 11.88], [-7.18, 3.73, 11.88], [-9.78, 1.87, 11.88], [-10.4, 0.93, 13.5], [-7.8, 4.66, 13.5], [-7.18, 0.93, 13.5], [-9.78, 4.66, 13.5], [-10.4, 3.73, 15.12], [-7.8, 1.87, 15.12], [-7.18, 3.73, 15.12], [-9.78, 1.87, 15.12], [-10.4, 0.93, 16.73], [-7.8, 4.66, 16.73], [-7.18, 0.93, 16.73], [-9.78, 4.66, 16.73], [-10.4, 3.73, 18.35], [-7.8, 1.87, 18.35], [-7.18, 3.73, 18.35], [-9.78, 1.87, 18.35], [-10.4, 0.93, 19.96], [-7.8, 4.66, 19.96], [-7.18, 0.93, 19.96], [-9.78, 4.66, 19.96], [-10.4, 3.73, 21.58], [-7.8, 1.87, 21.58], [-7.18, 3.73, 21.58], [-9.78, 1.87, 21.58], [-0.01, 0.93, 23.18], [-7.81, 4.69, 23.16], [-7.17, 0.95, 23.21], [-9.78, 4.67, 23.2], [-10.37, 3.72, 24.81], [-7.8, 1.9, 24.81], [-7.21, 3.78, 24.81], [-9.76, 1.86, 24.77], [-10.36, 0.94, 26.4], [-7.85, 4.79, 26.37], [-7.17, 1.03, 26.47], [-9.82, 4.65, 26.49], [-0.15, 3.64, 28.07], [-7.81, 2.07, 28.08], [-6.89, 3.87, 27.84], [-9.73, 1.96, 27.88], [-0.99, 2.64, 40.96], [-2.72, 0.99, 40.23], [-2.72, 3.82, 39.78], [-0.99, 5.48, 38.91], [-2.72, 2.08, 38.0], [-0.99, 3.78, 37.14], [-0.99, 0.99, 36.62], [-2.72, 4.85, 35.76], [-0.99, 2.71, 34.82], [-2.77, 0.97, 33.94], [-2.76, 3.77, 33.41], [-1.05, 5.45, 32.6], [-2.84, 2.2, 31.56], [-0.73, 3.73, 30.83], [-1.25, 0.91, 30.29], [-2.64, 4.58, 29.6], [-4.46, 2.64, 40.96], [-6.19, 0.99, 40.23], [-6.19, 3.82, 39.78], [-4.46, 5.48, 38.91], [-6.19, 2.08, 38.0], [-4.46, 3.78, 37.14], [-4.46, 0.99, 36.62], [-6.19, 4.85, 35.76], [-4.46, 2.71, 34.82], [-6.12, 0.99, 33.99], [-6.14, 3.81, 33.47], [-4.44, 5.5, 32.44], [-6.06, 2.08, 31.75], [-4.65, 3.78, 30.62], [-4.52, 0.94, 30.15], [-6.47, 4.8, 29.4], [-7.92, 2.64, 40.96], [-9.66, 0.99, 40.23], [-9.66, 3.82, 39.78], [-7.92, 5.48, 38.91], [-9.66, 2.08, 38.0], [-7.93, 3.78, 37.14], [-7.93, 0.99, 36.62], [-9.66, 4.85, 35.76], [-7.92, 2.71, 34.82], [-9.71, 0.95, 33.93], [-9.67, 3.73, 33.47], [-7.9, 5.47, 32.72], [-9.66, 1.93, 31.6], [-7.94, 3.71, 31.0], [-7.69, 0.99, 30.38], [-9.58, 5.26, 29.79]], "relaxed_positions_A": [[-5.34, 0.71, 7.29], [-2.74, 4.9, 7.29], [-1.96, 0.98, 7.04], [-4.56, 4.63, 7.05], [-5.2, 3.69, 8.61], [-2.6, 1.91, 8.61], [-1.97, 3.76, 8.66], [-4.57, 1.84, 8.66], [-5.21, 0.92, 10.29], [-2.61, 4.68, 10.3], [-1.98, 0.95, 10.26], [-4.58, 4.65, 10.26], [-5.2, 3.73, 11.88], [-2.6, 1.87, 11.88], [-1.97, 3.73, 11.88], [-4.57, 1.87, 11.88], [-5.2, 0.93, 13.5], [-2.6, 4.66, 13.5], [-1.97, 0.93, 13.5], [-4.57, 4.66, 13.5], [-5.2, 3.73, 15.12], [-2.6, 1.87, 15.12], [-1.97, 3.73, 15.12], [-4.57, 1.87, 15.12], [-5.2, 0.93, 16.73], [-2.6, 4.66, 16.73], [-1.97, 0.93, 16.73], [-4.57, 4.66, 16.73], [-5.2, 3.73, 18.35], [-2.6, 1.87, 18.35], [-1.97, 3.73, 18.35], [-4.57, 1.87, 18.35], [-5.2, 0.93, 19.96], [-2.6, 4.66, 19.96], [-1.97, 0.93, 19.96], [-4.57, 4.66, 19.96], [-5.2, 3.73, 21.58], [-2.6, 1.87, 21.58], [-1.97, 3.73, 21.58], [-4.57, 1.87, 21.58], [-5.2, 0.92, 23.19], [-2.61, 4.67, 23.17], [-1.99, 0.93, 23.2], [-4.58, 4.65, 23.2], [-5.24, 3.69, 24.79], [-2.61, 1.88, 24.82], [-1.94, 3.72, 24.77], [-4.59, 1.83, 24.83], [-5.22, 0.83, 26.41], [-2.58, 4.74, 26.28], [-1.93, 0.96, 26.42], [-4.52, 4.59, 26.38], [-4.83, 3.48, 27.95], [-2.47, 1.69, 28.16], [-2.18, 3.75, 27.97], [-4.43, 1.63, 27.99], [-0.14, 0.71, 7.29], [-7.94, 4.9, 7.29], [-7.16, 0.98, 7.04], [-9.76, 4.63, 7.05], [-0.0, 3.69, 8.61], [-7.8, 1.91, 8.61], [-7.17, 3.76, 8.66], [-9.77, 1.84, 8.66], [-0.01, 0.92, 10.29], [-7.81, 4.68, 10.3], [-7.19, 0.95, 10.26], [-9.79, 4.65, 10.26], [-10.4, 3.73, 11.88], [-7.8, 1.87, 11.88], [-7.18, 3.73, 11.88], [-9.78, 1.87, 11.88], [-10.4, 0.93, 13.5], [-7.8, 4.66, 13.5], [-7.18, 0.93, 13.5], [-9.78, 4.66, 13.5], [-10.4, 3.73, 15.12], [-7.8, 1.87, 15.12], [-7.18, 3.73, 15.12], [-9.78, 1.87, 15.12], [-10.4, 0.93, 16.73], [-7.8, 4.66, 16.73], [-7.18, 0.93, 16.73], [-9.78, 4.66, 16.73], [-10.4, 3.73, 18.35], [-7.8, 1.87, 18.35], [-7.18, 3.73, 18.35], [-9.78, 1.87, 18.35], [-10.4, 0.93, 19.96], [-7.8, 4.66, 19.96], [-7.18, 0.93, 19.96], [-9.78, 4.66, 19.96], [-10.4, 3.73, 21.58], [-7.8, 1.87, 21.58], [-7.18, 3.73, 21.58], [-9.78, 1.87, 21.58], [-0.02, 0.92, 23.18], [-7.81, 4.69, 23.17], [-7.17, 0.96, 23.21], [-9.78, 4.67, 23.19], [-10.37, 3.71, 24.81], [-7.8, 1.9, 24.82], [-7.2, 3.79, 24.81], [-9.76, 1.86, 24.75], [-10.36, 0.95, 26.4], [-7.86, 4.78, 26.38], [-7.17, 1.03, 26.48], [-9.82, 4.65, 26.47], [-0.13, 3.66, 28.07], [-7.8, 2.07, 28.1], [-6.89, 3.89, 27.86], [-9.7, 2.0, 27.82], [-0.98, 2.64, 40.95], [-2.71, 0.99, 40.23], [-2.71, 3.82, 39.78], [-0.98, 5.49, 38.91], [-2.71, 2.09, 37.99], [-0.98, 3.79, 37.14], [-0.98, 1.0, 36.62], [-2.71, 4.85, 35.75], [-0.98, 2.71, 34.82], [-2.74, 0.98, 33.94], [-2.76, 3.78, 33.41], [-1.03, 5.44, 32.6], [-2.82, 2.25, 31.52], [-0.69, 3.73, 30.82], [-1.28, 0.89, 30.3], [-2.64, 4.56, 29.62], [-4.45, 2.64, 40.95], [-6.18, 0.99, 40.23], [-6.18, 3.82, 39.78], [-4.45, 5.49, 38.91], [-6.18, 2.09, 37.99], [-4.45, 3.79, 37.14], [-4.45, 1.0, 36.62], [-6.18, 4.85, 35.75], [-4.45, 2.71, 34.82], [-6.13, 1.01, 34.0], [-6.09, 3.83, 33.46], [-4.43, 5.54, 32.45], [-6.05, 2.09, 31.76], [-4.68, 3.79, 30.63], [-4.54, 0.96, 30.16], [-6.49, 4.82, 29.41], [-7.91, 2.64, 40.95], [-9.65, 0.99, 40.23], [-9.65, 3.82, 39.78], [-7.92, 5.49, 38.91], [-9.65, 2.09, 37.99], [-7.92, 3.79, 37.14], [-7.92, 1.0, 36.62], [-9.65, 4.85, 35.75], [-7.92, 2.71, 34.82], [-9.71, 0.97, 33.92], [-9.68, 3.74, 33.47], [-7.9, 5.46, 32.73], [-9.67, 1.93, 31.58], [-7.9, 3.69, 31.02], [-7.7, 0.99, 30.41], [-9.58, 5.29, 29.79]], "largest_force_eV_per_A": 0.042}, "notes_on_the_results": {"warnings": ["The Fermi level has reached r²SCAN's own conduction band, whose carriers hold it back, so the barriers are less sure. The edges are read just behind the relaxed atoms."]}, "run_times": ["structure search with the learned potential PET-MAD and D3 (160 atoms): 568 s on 16 vCPUs (AMD EPYC).", "r²SCAN+rVV10 potentials and edges of a bulk crystal in our DFT code (4 atoms): 4 s on 16 vCPUs (AMD EPYC).", "HSE06 band edges of a bulk crystal in our DFT code (4 atoms): 13 s on 16 vCPUs (Intel Xeon).", "r²SCAN+rVV10 relaxation of a slab in our DFT code, 3 runs (48 to 160 atoms): 102 to 332 s each on 16 vCPUs (AMD EPYC, Intel Xeon).", "r²SCAN+rVV10 single point of a slab in our DFT code (160 atoms): 375 s on 60 vCPUs (Intel Xeon).", "r²SCAN+rVV10 single point of a slab in our DFT code, 2 runs (48 to 112 atoms): 74 to 185 s each on 16 vCPUs (AMD EPYC, Intel Xeon)."]}